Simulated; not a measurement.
{"material": "R-3m CuRhO₂(01-12) on I4₁/amd HfSiO₄(110)", "family": "junctions of semiconductors and insulators", "design": {"substrate": "HfSiO4", "film": "CuRhO2", "fit": 1}, "method": "One abrupt interface between two stoichiometric slabs in vacuum, at 0 K, with the film strained to the substrate. Indices are on the axes of each space group's standard setting. Each crystal was relaxed beforehand in r²SCAN+rVV10 in VASP. The learned potential PET-MAD ranked its faces and endings, and with D3 chose the arrangement, and but for magnetic metals and some other magnets set the film's thinning and inner displacements and each slab's far face, which DFT holds as they are. r²SCAN+rVV10 in our DFT code (PAW, 480 eV, dipole correction) relaxed up to 6 Å on each side of the interface, and the same atoms of each slab alone, for up to three pairs of endings. The values are those of the pair with the highest work of separation less the cost of its two cuts, which is the potential's less what the bare slabs gain in DFT. Band edges are those of the unstrained bulk crystals in HSE06, plus any spin–orbit shift from r²SCAN in VASP, lined up by the atoms' potentials in each slab's middle, and followed to the interface along any field there.", "check_against_measurements": {"summary": "The valence offsets were compared with published measurements on 103 pairs, whatever face was measured, and the conduction offsets on 40, many of them derived from measured gaps. They were 0.91 and 0.93 eV off (root mean square). Half of the valence offsets were within 0.38 eV, but 19 missed by over 1 eV, and the worst by 3.9 eV. Sorted afterwards, those with a face that is said to be made neutral by a partly filled plane, or with a warning of a field, did no better than predicting no change, and those with a gap of over 6 eV were about 1.2 eV off. The work and the dipole are unchecked. About a fifth of the library was added after this comparison: most of its magnets, ordered alloys and semimetals, every crystal of over 24 atoms, and those with Pr, Nd or a noble gas.", "properties": {"valence offset": {"bar": "missed, with a mean error in a change of 0.92 eV, against a bar of 0.35 and 1.76 for predicting no change", "least_change_taken_as_resolved": "0.95 eV"}, "conduction offset": {"bar": "missed, with a mean error in a change of 0.70 eV, against a bar of 0.35 and 1.42 for predicting no change", "least_change_taken_as_resolved": "0.95 eV"}}}, "known_limit": "Our DFT code often warns that a k-mesh, which is shifted off Γ, lacks the crystal's symmetry. For 107 bulk crystals with that warning, the HSE06 gaps were within 0.1 eV of VASP's. Its effect on the slabs is untested.", "warnings": ["Nothing tests how far the two crystals would react in time, or whether this interface could be grown. Other faces, endings or oxygen contents can give very different values."], "substrate": {"formula": "HfSiO4", "space_group": "I4_1/amd", "lattice_lengths_A": [6.557, 6.557, 5.963], "face": "(110)", "cells_in_the_ending": 1, "outer_planes_before_relaxing": "O₂, HfSi at 0.9 Å, O₂ at 1.7 Å, O₂ at 2.3 Å", "on_the_relaxed_bare_face": "each element's outermost atom lies at a depth of 0.0 Å for O, 0.8 Å for Si and 1.0 Å for Hf", "hse06_gap_eV": 7.29, "r2scan_rvv10_gap_without_spin_orbit_coupling_eV": 6.06, "spin_orbit_coupling_included": true, "bare_ionisation_energy_eV": 9.47, "bare_electron_affinity_eV": 2.18}, "film": {"formula": "CuRhO2", "space_group": "R-3m", "lattice_lengths_A": [3.072, 3.072, 17.074], "face": "(01-12)", "cells_in_the_ending": 1, "outer_planes_before_relaxing": "O, CuRh at 0.5 Å, O at 1.1 Å, O at 2.5 Å", "on_the_relaxed_bare_face": "each element's outermost atom lies at a depth of 0.0 Å for O, 0.4 Å for Rh and 0.6 Å for Cu", "note": "The lattice lengths are the unstrained crystal's, and the bare levels the strained film's.", "hse06_gap_eV": 2.29, "r2scan_rvv10_gap_without_spin_orbit_coupling_eV": 1.0, "spin_orbit_coupling_included": true, "bare_ionisation_energy_eV": 5.8, "bare_electron_affinity_eV": 3.51}, "fit": "3 cells of CuRhO₂(01-12) on 2 of HfSiO₄(110), with [01-1-1] along [001], in 55.3 Å² and 204 atoms; the film is strained by +0.6% and +0.0% in the plane and −0.2% along its normal", "values": {"valence_offset_eV": 2.99, "conduction_offset_eV": -2.01, "work_of_separation_J_per_m2": 1.13, "shortest_distance_across_A": 1.89, "interface_dipole_eV": -0.68, "alignment": "straddling (type I), with the lower conduction edge in CuRhO₂ and the higher valence edge in CuRhO₂"}, "standard_errors": {}, "definitions": {"valence_offset_eV": "The film's valence edge less the substrate's.", "conduction_offset_eV": "The film's conduction edge less the substrate's.", "work_of_separation_J_per_m2": "The energy to part the interface into two relaxed slabs, with the film still strained.", "shortest_distance_across_A": "The shortest distance between an atom of the substrate and one of the film.", "interface_dipole_eV": "How far joining raises the film's levels against the substrate's, from where a common vacuum level puts them."}, "search": ["the learned potential PET-MAD, with D3's dispersion, relaxed 32 placings, and has a work of separation of 1.19 J/m² for this one", "HfSiO₄ ends, before relaxing and in one cell of its face, in O₂, HfSi at 0.9 Å, O₂ at 1.7 Å, O₂ at 2.3 Å", "CuRhO₂ ends, before relaxing and in one cell of its face, in O, CuRh at 0.5 Å, O at 1.1 Å, O at 2.5 Å"], "other_endings": [], "bonding": "shortest distance across 1.89 Å (O–Si, the film's atom first); contacts within 1.17 times their covalent radii and 0.7 Å of both atoms' shortest: O–Si 1.8 per nm² at 1.89 Å, Rh–O 3.6 per nm² at 2.02–2.04 Å, Cu–O 3.6 per nm² at 2.13–2.20 Å, O–Hf 1.8 per nm² at 2.26 Å", "structure": {"cell_A": [[3.225, 5.015, 0.0], [-7.8, 5.015, 0.0], [0.0, 0.0, 53.76]], "symbols": "O O Hf Si O O O O Hf Si O O O O Hf Si O O O O Hf Si O O O O Hf Si O O O O Hf Si O O O O Hf Si O O O O Hf Si O O O O Hf Si O O O O Hf Si O O O O Hf Si O O O O Hf Si O O O O Hf Si O O O O Hf Si O O O O Hf Si O O O O Hf Si O O O Cu Rh O O Cu Rh O O Cu Rh O O Cu Rh O O Cu Rh O O Cu Rh O O Cu Rh O O Cu Rh O O Cu Rh O O Cu Rh O O Cu Rh O O Cu Rh O O Cu Rh O O Cu Rh O O Cu Rh O O Cu Rh O O Cu Rh O O Cu Rh O O Cu Rh O O Cu Rh O O Cu Rh O O Cu Rh O O Cu Rh O O Cu Rh O O Cu Rh O O Cu Rh O O Cu Rh O", "substrate_atoms": 96, "positions_from_the_learned_potential_A": [[-3.63, 6.09, 6.54], [-0.93, 3.93, 6.52], [-5.05, 5.01, 7.58], [-3.43, 7.52, 7.32], [-4.78, 7.23, 8.27], [0.19, 2.81, 8.29], [-6.48, 5.44, 8.97], [1.9, 4.59, 8.98], [1.61, 2.51, 9.79], [-2.29, 5.02, 9.82], [-0.13, 1.36, 10.68], [-4.44, 8.67, 10.67], [0.61, 3.65, 11.27], [-5.18, 6.38, 11.27], [-3.43, 7.52, 12.13], [-5.04, 5.02, 12.13], [-0.84, 4.57, 12.99], [-3.74, 5.46, 12.99], [-4.88, 7.96, 13.59], [0.31, 2.07, 13.59], [-2.29, 5.02, 14.45], [1.61, 2.51, 14.45], [1.47, 3.88, 15.31], [-6.05, 6.15, 15.31], [-3.29, 6.15, 15.91], [-1.28, 3.88, 15.91], [-5.04, 5.02, 16.77], [-3.43, 7.52, 16.77], [-4.74, 7.08, 17.62], [0.16, 2.95, 17.62], [-6.5, 5.46, 18.23], [1.92, 4.57, 18.23], [1.61, 2.51, 19.09], [-2.29, 5.02, 19.09], [-0.12, 1.37, 19.96], [-4.45, 8.66, 19.96], [0.61, 3.65, 20.6], [-5.18, 6.36, 20.57], [-3.49, 7.48, 21.44], [-5.0, 4.98, 21.39], [-0.83, 4.62, 22.29], [-3.73, 5.42, 22.3], [-4.9, 7.86, 23.04], [0.2, 2.25, 23.15], [-7.76, 5.03, 23.5], [1.56, 2.59, 24.1], [1.8, 4.24, 24.56], [-6.18, 5.9, 24.48], [-1.34, 1.08, 6.54], [-3.21, 8.94, 6.52], [0.47, 5.01, 7.58], [-1.14, 2.51, 7.32], [-2.49, 2.21, 8.27], [-2.1, 7.83, 8.29], [-0.97, 5.44, 8.97], [-3.61, 4.59, 8.98], [-3.9, 2.51, 9.79], [-0.0, 0.0, 9.82], [-2.42, 6.38, 10.68], [-2.15, 3.65, 10.67], [-4.91, 3.65, 11.27], [0.33, 6.38, 11.27], [-1.14, 2.51, 12.13], [0.47, 5.02, 12.13], [-6.35, 4.57, 12.99], [1.77, 5.46, 12.99], [-2.6, 2.95, 13.59], [-1.98, 7.08, 13.59], [3.22, 5.02, 14.45], [-3.9, 2.51, 14.45], [-4.04, 3.88, 15.31], [-0.54, 6.15, 15.31], [-1.0, 1.14, 15.91], [-3.57, 8.89, 15.91], [0.47, 5.02, 16.77], [-1.14, 2.51, 16.77], [-2.45, 2.07, 17.62], [-2.13, 7.96, 17.62], [-0.98, 5.46, 18.23], [-3.59, 4.57, 18.23], [-0.68, 7.52, 19.09], [3.22, 5.02, 19.09], [-2.44, 6.37, 19.97], [-2.13, 3.66, 19.96], [-4.86, 3.61, 20.55], [0.32, 6.41, 20.56], [-1.12, 2.55, 21.42], [0.47, 5.05, 21.4], [-6.36, 4.52, 22.15], [1.81, 5.52, 22.17], [-2.56, 2.94, 22.91], [-2.04, 7.12, 22.93], [-2.24, 5.01, 23.75], [-3.91, 2.52, 23.75], [-3.98, 3.93, 24.56], [-0.62, 6.16, 24.58], [2.68, 5.25, 47.24], [1.77, 3.84, 46.59], [-1.21, 2.06, 46.77], [0.8, 2.33, 46.26], [-1.39, 1.77, 44.81], [0.87, 5.28, 44.36], [0.57, 1.96, 44.27], [-0.07, 3.83, 43.73], [0.34, 1.6, 42.26], [2.62, 5.14, 41.72], [-0.29, 3.47, 41.72], [1.68, 3.67, 41.18], [-0.53, 3.1, 39.72], [-1.48, 1.63, 39.19], [1.44, 3.3, 39.18], [0.8, 5.17, 38.65], [1.2, 2.93, 37.19], [0.25, 1.46, 36.65], [0.56, 4.8, 36.65], [2.53, 5.0, 36.11], [0.32, 4.43, 34.65], [-0.62, 2.96, 34.12], [2.29, 4.63, 34.12], [-1.56, 1.49, 33.58], [-0.55, 5.94, 32.12], [1.11, 2.79, 31.58], [1.42, 6.14, 31.58], [0.16, 1.32, 31.04], [1.18, 5.76, 29.57], [0.24, 4.34, 28.86], [-0.07, 0.97, 29.03], [-0.71, 2.83, 28.41], [-2.95, 2.22, 27.07], [1.81, 4.14, 26.69], [-1.01, 2.42, 26.44], [0.97, 2.62, 25.96], [0.08, 6.93, 47.24], [-0.83, 5.51, 46.59], [-3.81, 3.74, 46.77], [-1.8, 4.0, 46.26], [-3.99, 3.44, 44.81], [-1.73, 6.95, 44.36], [-2.03, 3.63, 44.27], [-2.67, 5.5, 43.73], [-2.26, 3.27, 42.26], [0.02, 6.81, 41.72], [-2.89, 5.14, 41.72], [-0.92, 5.34, 41.18], [-3.13, 4.77, 39.72], [-4.08, 3.3, 39.19], [-1.16, 4.97, 39.18], [-1.8, 6.84, 38.65], [-1.4, 4.6, 37.19], [-2.35, 3.13, 36.65], [-2.04, 6.48, 36.65], [-0.07, 6.67, 36.11], [-2.28, 6.11, 34.65], [-3.22, 4.63, 34.12], [-0.31, 6.31, 34.12], [-4.16, 3.16, 33.58], [-3.15, 7.61, 32.12], [-1.49, 4.46, 31.58], [-1.18, 7.81, 31.58], [-2.44, 2.99, 31.04], [-1.39, 7.44, 29.58], [-2.31, 5.97, 28.97], [-2.66, 2.63, 29.03], [-3.29, 4.49, 28.5], [-5.51, 3.96, 27.09], [-0.64, 5.67, 26.62], [-3.58, 4.15, 26.52], [-1.66, 4.27, 25.8], [-2.52, 8.6, 47.24], [-3.43, 7.18, 46.59], [-6.41, 5.41, 46.77], [-4.4, 5.67, 46.26], [-6.59, 5.11, 44.81], [-4.33, 8.62, 44.36], [-4.63, 5.3, 44.27], [-5.27, 7.17, 43.73], [-4.86, 4.94, 42.26], [-2.58, 8.49, 41.72], [-5.49, 6.82, 41.72], [-3.52, 7.01, 41.18], [-5.73, 6.45, 39.72], [-6.68, 4.97, 39.19], [-3.76, 6.65, 39.18], [-4.4, 8.52, 38.65], [-4.0, 6.28, 37.19], [-4.95, 4.8, 36.65], [-4.64, 8.15, 36.65], [-2.67, 8.35, 36.11], [-4.88, 7.78, 34.65], [-5.82, 6.3, 34.12], [-2.91, 7.98, 34.12], [-6.76, 4.83, 33.58], [2.05, 4.26, 32.12], [-4.09, 6.13, 31.58], [-3.78, 9.48, 31.58], [-5.04, 4.66, 31.04], [-4.02, 9.14, 29.58], [-4.97, 7.68, 28.98], [-5.26, 4.31, 29.06], [-5.92, 6.17, 28.51], [-0.33, 0.59, 27.05], [-3.23, 7.44, 26.82], [-6.1, 5.85, 26.51], [-4.11, 6.05, 26.12]], "relaxed_positions_A": [[-3.63, 6.09, 6.54], [-0.93, 3.93, 6.52], [-5.05, 5.01, 7.58], [-3.43, 7.52, 7.32], [-4.78, 7.23, 8.27], [0.19, 2.81, 8.29], [-6.48, 5.44, 8.97], [1.9, 4.59, 8.98], [1.61, 2.51, 9.79], [-2.29, 5.02, 9.82], [-0.13, 1.36, 10.68], [-4.44, 8.67, 10.67], [0.61, 3.65, 11.27], [-5.18, 6.38, 11.27], [-3.43, 7.52, 12.13], [-5.04, 5.02, 12.13], [-0.84, 4.57, 12.99], [-3.74, 5.46, 12.99], [-4.88, 7.96, 13.59], [0.31, 2.07, 13.59], [-2.29, 5.02, 14.45], [1.61, 2.51, 14.45], [1.47, 3.88, 15.31], [-6.05, 6.15, 15.31], [-3.29, 6.15, 15.91], [-1.28, 3.88, 15.91], [-5.04, 5.02, 16.77], [-3.43, 7.52, 16.77], [-4.74, 7.08, 17.62], [0.16, 2.95, 17.62], [-6.5, 5.46, 18.23], [1.92, 4.57, 18.23], [1.61, 2.51, 19.09], [-2.29, 5.02, 19.09], [-0.13, 1.38, 19.94], [-4.45, 8.65, 19.94], [0.62, 3.65, 20.58], [-5.2, 6.37, 20.57], [-3.5, 7.48, 21.44], [-5.02, 4.98, 21.4], [-0.82, 4.62, 22.28], [-3.74, 5.42, 22.28], [-4.88, 7.85, 23.08], [0.19, 2.24, 23.14], [-7.78, 5.03, 23.52], [1.54, 2.59, 24.11], [1.71, 4.26, 24.49], [-6.17, 5.88, 24.45], [-1.34, 1.08, 6.54], [-3.21, 8.94, 6.52], [0.47, 5.01, 7.58], [-1.14, 2.51, 7.32], [-2.49, 2.21, 8.27], [-2.1, 7.83, 8.29], [-0.97, 5.44, 8.97], [-3.61, 4.59, 8.98], [-3.9, 2.51, 9.79], [-0.0, 0.0, 9.82], [-2.42, 6.38, 10.68], [-2.15, 3.65, 10.67], [-4.91, 3.65, 11.27], [0.33, 6.38, 11.27], [-1.14, 2.51, 12.13], [0.47, 5.02, 12.13], [-6.35, 4.57, 12.99], [1.77, 5.46, 12.99], [-2.6, 2.95, 13.59], [-1.98, 7.08, 13.59], [3.22, 5.02, 14.45], [-3.9, 2.51, 14.45], [-4.04, 3.88, 15.31], [-0.54, 6.15, 15.31], [-1.0, 1.14, 15.91], [-3.57, 8.89, 15.91], [0.47, 5.02, 16.77], [-1.14, 2.51, 16.77], [-2.45, 2.07, 17.62], [-2.13, 7.96, 17.62], [-0.98, 5.46, 18.23], [-3.59, 4.57, 18.23], [-0.68, 7.52, 19.09], [3.22, 5.02, 19.09], [-2.45, 6.37, 19.95], [-2.12, 3.65, 19.95], [-4.87, 3.63, 20.54], [0.31, 6.4, 20.54], [-1.11, 2.55, 21.42], [0.47, 5.04, 21.39], [-6.39, 4.51, 22.14], [1.84, 5.52, 22.14], [-2.56, 2.93, 22.88], [-2.04, 7.12, 22.89], [-2.23, 5.01, 23.75], [-3.91, 2.51, 23.72], [-3.96, 3.91, 24.53], [-0.63, 6.15, 24.55], [2.75, 5.26, 47.2], [1.84, 3.85, 46.56], [-1.14, 2.07, 46.74], [0.86, 2.33, 46.23], [-1.33, 1.77, 44.78], [0.93, 5.28, 44.32], [0.63, 1.97, 44.23], [-0.0, 3.83, 43.69], [0.4, 1.61, 42.22], [2.69, 5.15, 41.69], [-0.23, 3.48, 41.69], [1.74, 3.68, 41.15], [-0.47, 3.11, 39.69], [-1.41, 1.64, 39.15], [1.5, 3.31, 39.15], [0.87, 5.18, 38.61], [1.26, 2.94, 37.16], [0.32, 1.47, 36.62], [0.63, 4.81, 36.62], [2.6, 5.01, 36.08], [0.39, 4.44, 34.62], [-0.55, 2.97, 34.08], [2.36, 4.64, 34.08], [-1.5, 1.5, 33.54], [-0.48, 5.94, 32.09], [1.17, 2.8, 31.55], [1.49, 6.14, 31.55], [0.23, 1.33, 31.01], [1.24, 5.77, 29.54], [0.29, 4.35, 28.81], [-0.02, 0.97, 29.0], [-0.66, 2.82, 28.37], [-2.91, 2.2, 27.04], [1.88, 4.12, 26.68], [-0.98, 2.39, 26.41], [1.04, 2.59, 25.94], [0.15, 6.93, 47.2], [-0.76, 5.52, 46.56], [-3.74, 3.74, 46.74], [-1.74, 4.0, 46.23], [-3.93, 3.44, 44.78], [-1.67, 6.96, 44.32], [-1.97, 3.64, 44.23], [-2.6, 5.5, 43.69], [-2.2, 3.28, 42.22], [0.09, 6.82, 41.69], [-2.83, 5.15, 41.69], [-0.86, 5.35, 41.15], [-3.07, 4.78, 39.69], [-4.01, 3.31, 39.15], [-1.1, 4.98, 39.15], [-1.73, 6.85, 38.61], [-1.34, 4.61, 37.16], [-2.28, 3.14, 36.62], [-1.97, 6.48, 36.62], [-0.0, 6.68, 36.08], [-2.21, 6.11, 34.62], [-3.15, 4.64, 34.08], [-0.24, 6.31, 34.08], [-4.1, 3.17, 33.54], [-3.08, 7.61, 32.09], [-1.43, 4.47, 31.55], [-1.11, 7.81, 31.55], [-2.37, 3.0, 31.01], [-1.33, 7.44, 29.55], [-2.25, 5.97, 28.95], [-2.61, 2.63, 29.0], [-3.23, 4.49, 28.47], [-5.48, 3.94, 27.07], [-0.62, 5.65, 26.62], [-3.55, 4.13, 26.5], [-1.64, 4.25, 25.79], [-2.45, 8.61, 47.2], [-3.36, 7.19, 46.56], [-6.34, 5.41, 46.74], [-4.34, 5.68, 46.23], [-6.53, 5.12, 44.78], [-4.27, 8.63, 44.32], [-4.57, 5.31, 44.23], [-5.2, 7.18, 43.69], [-4.8, 4.95, 42.22], [-2.51, 8.49, 41.69], [-5.43, 6.82, 41.69], [-3.46, 7.02, 41.15], [-5.67, 6.45, 39.69], [-6.61, 4.98, 39.15], [-3.7, 6.65, 39.15], [-4.33, 8.52, 38.61], [-3.94, 6.28, 37.16], [-4.88, 4.81, 36.62], [-4.57, 8.15, 36.62], [-2.6, 8.35, 36.08], [-4.81, 7.78, 34.62], [-5.75, 6.31, 34.08], [-2.84, 7.98, 34.08], [-6.7, 4.84, 33.54], [2.12, 4.27, 32.09], [-4.03, 6.14, 31.55], [-3.71, 9.49, 31.55], [-4.97, 4.67, 31.01], [-3.96, 9.13, 29.55], [-4.91, 7.67, 28.96], [-5.21, 4.31, 29.03], [-5.86, 6.16, 28.48], [-0.28, 0.57, 27.03], [-3.2, 7.43, 26.77], [-6.06, 5.82, 26.48], [-4.08, 6.02, 26.08]], "largest_force_eV_per_A": 0.073}, "run_times": ["structure search with the learned potential PET-MAD and D3 (204 atoms): 671 s on 16 vCPUs (AMD EPYC).", "r²SCAN+rVV10 potentials and edges of a bulk crystal in our DFT code, 2 runs (4 to 12 atoms): 7 s each on 16 vCPUs (AMD EPYC).", "HSE06 band edges of a bulk crystal in our DFT code, 2 runs (4 to 12 atoms): 7 to 29 s each on 16 vCPUs (AMD EPYC, Intel Xeon).", "r²SCAN+rVV10 relaxation of a slab in our DFT code, 3 runs (96 to 204 atoms): 131 to 1,796 s each on 16 vCPUs (AMD EPYC, Intel Xeon).", "r²SCAN+rVV10 single point of a slab in our DFT code, 3 runs (96 to 204 atoms): 51 to 427 s each on 16 vCPUs (AMD EPYC, Intel Xeon)."]}